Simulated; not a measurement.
{"title": "The binding of N–O pairs in RuAl", "host": {"structure": "CsCl type", "space_group": "Pm-3m (221)", "sites_in_the_supercell": 108, "its_shortest_side_Å": 12.7}, "method": "Plane-wave PAW DFT in VASP 6.6.1, at 0 K and with no zero-point energy, in one periodic supercell of the ideal crystal. The learned potential PET-MAD proposed starts, and r²SCAN relaxed them. PBEsol and RPBE are single points on those structures, scaled to each one's own volume, and might themselves prefer others. All three share r²SCAN's corrections for a denser k-mesh and for elastic images. Relaxations were at a fixed lattice, at 420 eV on a 2×2×2 Γ-centred mesh. The pairs' began shaken, and any symmetry that they nearly ended with was then made exact. The guests' values are from final single points at 500 eV, on a 4×4×4 Γ-centred mesh, with Gaussian smearing of 0.2 eV extrapolated to none. The denser mesh is 5×5×5 Γ-centred, with r²SCAN's density held, so VASP warns of its stress and forces, which aren't used. The potential relaxed 39 placings of the pair, and r²SCAN 4 of those: the nearest few, and the potential's lowest. So a lower form, or a bound one further apart, can have been missed. Sites are compared without the correction for images, in the limit where the host is rich in Ru, and another composition can favour another site. No run with a guest had spin.", "definitions": "A binding energy is the total energy of the two lone guests' cells, less that of the pair's cell and the perfect one, so it's positive where they attract. It's corrected for each cell's elastic energy with its periodic images, by point dipoles in an anisotropic continuum, from r²SCAN's stresses and stiffness in all three methods. Each guest is on the site that r²SCAN found lowest for it alone, of those listed as tried, and may shift in a pair. Only the lowest place of each sort is given, and another, such as a second kind of void, can lie within 0.03 eV. The host lacks only the atoms that the guests replace. No further vacancy, antisite or third guest takes part, and nothing precipitates, though any of those may lie far lower. Spins are collinear, with no spin–orbit coupling. A relaxation volume is that by which the free crystal would swell, and a moment is that in the atom's own sphere. A guest's neighbours are the host's atoms up to 0.35 Å beyond its nearest. A lone guest's offset of under 0.1 Å from its site may only be left from a shaken start.", "lab_check": "Pairs in compounds haven't been checked against measurements.", "known_errors": "The cell's size is probably the largest error. Going from 108 to 256 atoms moved r²SCAN's binding energy of the closest pair by 0.004 eV (2%) for Al–Al in Cu and 0.005 (10%) for Cu–Cu in Al, but by 0.08 (48%) for Ti–O in Al, whose greatest fell by 0.06 (60%). So one of under about 0.1 eV may be the cell's, even where the methods agree. Relaxing at the coarser settings can leave 0.02 eV, which is 20% of a weak binding of 0.1 eV. In five cases, denser meshes moved r²SCAN's by up to 0.024 eV (at most 14% of a case's largest), and the other two methods', with the shared correction, by up to 0.04 (at most 42%). In two, a higher cutoff with harder datasets moved them by up to 0.008 eV (5%). Those tests moved a lone guest's relaxation volume by up to 1.3 Å³ (20%). A harder search with the same potential, from another seed, found no lower pair in 6 of 6 cases. All these tests were in Al or Cu, but for one of the self-consistent mesh in Mo. Halving the smearing moves a binding energy by 0.005 eV on average (5% of a weak one), and by up to 0.025. No second code has repeated these values.", "host's_volume_per_atom_Å³": {"r²SCAN": 13.27, "PBEsol": 13.19, "RPBE": 13.78}, "lone_guests_in_r²SCAN": {"N": {"site": "between the sites", "other_sites_tried_eV_above_it": {"off-centre in a vacancy of Al": 2.06, "off-centre in a vacancy of Ru": 1.46}, "neighbours_Å": "2 Al at 1.82, 4 Ru at 2.11", "Bader_charge": -1.69, "relaxation_volume_Å³": 7.2, "principal_elastic_dipoles_eV": [7.2, 7.2, 15.5]}, "O": {"site": "between the sites", "other_sites_tried_eV_above_it": {"off-centre in a vacancy of Al": 2.0, "off-centre in a vacancy of Ru": 1.06}, "neighbours_Å": "2 Al at 1.81, 4 Ru at 2.16", "Bader_charge": -1.42, "relaxation_volume_Å³": 7.8, "principal_elastic_dipoles_eV": [9.2, 9.2, 14.2]}}, "pairs": [{"distance_Å": 2.42, "binding_energy_eV": {"r²SCAN": -0.439, "PBEsol": -0.436, "RPBE": -0.38}, "of_which_the_corrections_eV": {"for_images": 0.039, "to_the_densest_mesh": -0.005}, "r²SCAN": {"shared_neighbours": 1, "change_in_relaxation_volume_Å³": 0.8, "host's_largest_move_Å": 0.38, "N": {"neighbours_Å": "1 Al at 1.81, 1 Al at 1.84, 2 Ru at 2.10, 2 Ru at 2.13", "Bader_charge": -1.66}, "O": {"neighbours_Å": "1 Al at 1.77, 1 Al at 1.83, 2 Ru at 2.07", "Bader_charge": -1.39}}}, {"distance_Å": 3.02, "binding_energy_eV": {"r²SCAN": -0.305, "PBEsol": -0.344, "RPBE": -0.29}, "of_which_the_corrections_eV": {"for_images": 0.048, "to_the_densest_mesh": -0.001}, "r²SCAN": {"shared_neighbours": 0, "change_in_relaxation_volume_Å³": 0.4, "host's_largest_move_Å": 0.34, "N": {"neighbours_Å": "2 Al at 1.83, 2 Ru at 2.08, 2 Ru at 2.17", "Bader_charge": -1.69}, "O": {"neighbours_Å": "2 Al at 1.82, 2 Ru at 2.13", "Bader_charge": -1.42}}}, {"distance_Å": 3.69, "binding_energy_eV": {"r²SCAN": -0.177, "PBEsol": -0.157, "RPBE": -0.153}, "of_which_the_corrections_eV": {"for_images": 0.034, "to_the_densest_mesh": -0.005}, "r²SCAN": {"shared_neighbours": 0, "change_in_relaxation_volume_Å³": 0.2, "host's_largest_move_Å": 0.34, "N": {"neighbours_Å": "1 Al at 1.82, 1 Al at 1.83, 1 Ru at 2.09, 2 Ru at 2.10, 1 Ru at 2.11", "Bader_charge": -1.69}, "O": {"neighbours_Å": "1 Al at 1.81, 1 Al at 1.82, 1 Ru at 2.14, 1 Ru at 2.15", "Bader_charge": -1.42}}}, {"distance_Å": 4.22, "binding_energy_eV": {"r²SCAN": -0.086, "PBEsol": -0.094, "RPBE": -0.088}, "of_which_the_corrections_eV": {"for_images": 0.047, "to_the_densest_mesh": 0.002}, "r²SCAN": {"shared_neighbours": 1, "change_in_relaxation_volume_Å³": 0.2, "host's_largest_move_Å": 0.33, "N": {"neighbours_Å": "2 Al at 1.82, 1 Ru at 2.07, 3 Ru at 2.10", "Bader_charge": -1.7}, "O": {"neighbours_Å": "2 Al at 1.81, 3 Ru at 2.15", "Bader_charge": -1.43}}}], "greatest_binding_energy_of_these_eV": {"r²SCAN": -0.086, "PBEsol": -0.094, "RPBE": -0.088}, "the_methods'_agreement": {"the_closest_form": "repels in r²SCAN, PBEsol and RPBE", "each_method's_lowest_form": "repels in r²SCAN, PBEsol and RPBE", "methods_that_prefer_another_form_than_r²SCAN's_by_over_0.02_eV": "none"}, "atoms_near_r²SCAN's_lowest_pair_Å": "N 0.00 0.00 0.00; O -2.99 0.00 -2.99; Al -2.99 1.81 -2.99; Al -2.99 -1.81 -2.99; Al 0.00 -1.82 0.00; Al 0.00 1.82 0.00; Ru -1.47 0.00 -1.47; Ru 1.48 0.00 1.48; Ru -1.50 0.00 1.48; Ru 1.48 0.00 -1.50; Ru -4.50 0.00 -1.46; Ru -1.46 0.00 -4.50; Ru -4.51 0.00 -4.51; Al 0.00 1.52 2.99; Al 0.00 -1.52 2.99; Al 2.99 1.52 0.00; Al 2.99 -1.52 0.00; Al -5.99 1.52 -2.99; Al -5.99 -1.52 -2.99; Al -2.99 1.52 -5.99; Al -2.99 -1.52 -5.99; Al -3.00 1.57 0.01; Al -3.00 -1.57 0.01; Al 0.01 1.57 -3.00; Al 0.01 -1.57 -3.00", "doubts": ["Some of these results are doubtful; see the notes after them."], "notes_on_the_results": {"doubts": ["r²SCAN's binding energy is still -0.09 eV in the farthest form, so further shells, and the guests' periodic images, may matter too."]}, "run_times": ["a reference's energy against its size, by r²SCAN in VASP, 3 runs (2 to 4 atoms): 88 to 187 s each on 32 vCPUs (AMD EPYC).", "a reference's energy against its size, by PBEsol in VASP (2 atoms): 73 s on 32 vCPUs (AMD EPYC).", "a reference's energy against its size, by RPBE in VASP (2 atoms): 58 s on 32 vCPUs (Intel Xeon).", "a relaxation by r²SCAN at the quick settings, in VASP, 23 runs (108 to 110 atoms): 2,525 to 19,289 s each on 32 vCPUs (AMD EPYC, Intel Xeon).", "the strained host, for its stiffness, by r²SCAN in VASP, 6 runs (2 atoms): 704 to 907 s each on 32 vCPUs (AMD EPYC, Intel Xeon).", "tests of the perfect cell for a distortion and a moment, by r²SCAN in VASP (108 atoms): 12,940 s on 32 vCPUs (AMD EPYC).", "a single point by r²SCAN at the final settings, and on a denser mesh with its density held, in VASP, 11 runs (108 to 110 atoms): 2,471 to 15,200 s each on 32 vCPUs (AMD EPYC, Intel Xeon).", "a search with the learned potential PET-MAD, 13 runs: 35 to 116 s each on 8 vCPUs (AMD EPYC, Intel Xeon).", "a single point by PBEsol at the final settings, in VASP, 7 runs (108 to 110 atoms): 596 to 10,592 s each on 32 vCPUs (AMD EPYC).", "a single point by RPBE at the final settings, in VASP, 7 runs (108 to 110 atoms): 871 to 6,675 s each on 32 vCPUs (AMD EPYC, Intel Xeon)."]}